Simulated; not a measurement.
{"formula": "UTcS3", "space_group": "Pnma", "property": "plasma frequency and Fermi velocity", "method": {"name": "r²SCAN", "program": "The DFT code and BoltzTraP2 26.3.1", "known_error": "In our tests on 28 metals, its plasma frequencies missed the measured ones by 13% in the median and were mostly too high, most of all in the magnets Fe and FeSn, at 1.7 and 2.6 times the measured."}, "notes": ["BoltzTraP2 interpolated the bands from 270 irreducible k-points. The sums over the Fermi surface are at 300 K, without spin–orbit coupling. The plasma frequency is Drude's, unscreened. All electrons are taken to have one mean free path λ, which isn't calculated. Correlations that make electrons heavier are left out.", "In reality an actinide's 5f bands are much changed by spin–orbit coupling and by correlation, which are left out, so these figures are only a rough guide wherever those bands reach the Fermi level.", "These are the figures of the magnetic order that is given, and can change much with that order.", "The remaining notes are on the crystal's structure and ground state.", "A partly filled 5f shell has several states in r²SCAN, and a calculation can end in one that is up to 0.1 eV per atom above the lowest, with another gap and another ranking of the magnetic orders.", "The ground state's moments on uranium are the spins alone, without the orbital moments that spin–orbit coupling brings. The real moments on uranium, and their order, may be quite different, or they may vanish.", "r²SCAN puts the filled 5f levels of uranium too high and the empty ones too low, which can close a gap, and then makes its magnetic order unreliable.", "r²SCAN can give a metal moments that are too large, or that the real one lacks, and can choose the wrong order."], "structure": {"cell": {"a": 7.058, "b": 8.88, "c": 5.882}, "sites": [["U", "4c", 0.1088, 0.25, 0.4334], ["Tc", "4a", 0, 0, 0], ["S", "4c", 0.4503, 0.25, 0.6443], ["S", "8d", 0.1861, 0.5578, 0.6529]], "relaxed_in": "r²SCAN", "starting_structure": "a guess, made by putting other elements into another crystal's structure, and relaxing or resizing it with learned potentials"}, "values": {"plasma_frequency_eV": 0.97, "rms_fermi_velocity_1e5_m_per_s": 1.22, "resistivity_times_mean_free_path_1e-16_ohm_m2": 68.1, "lowest_plasma_frequency_eV": 0.96, "highest_plasma_frequency_eV": 0.97, "resistivity_times_mean_free_path_along_best_axis_1e-16_ohm_m2": 65.3, "resistivity_times_mean_free_path_along_worst_axis_1e-16_ohm_m2": 71.4, "spin_polarisation_of_current_percent": 100}, "ground_state": {"method": "r²SCAN", "program": "dft", "energy_above_hull_meV_per_atom": 35, "magnetic_order": "ferrimagnetic"}, "notes_on_the_results": {"notes": ["The plasma frequency is 0.97 eV along b, 0.97 along c and 0.96 along a, with a root mean square of 0.97.", "The resistivity times λ is 65.3 × 10⁻¹⁶ Ω m² along c, 68.0 along a and 71.4 along b, with a harmonic mean of 68.1.", "The mean plasma frequency is 0.97 eV for the majority spin and 0.01 eV for the minority spin, which add in squares. In these sums the two spins have 0.44 and 0.00 states per eV and atom. With one relaxation time, the current's spin polarisation is 100%, in favour of the majority spin."]}, "run_times": {"this_property": ["r²SCAN single point with band energies, 5 runs (20 atoms, 240 k-points, spin-polarised): from 64 s (bands at 108 k-points) to 3.4 min (bands at 320 k-points) on 16 vCPUs (Intel Xeon), summing to 11 min.", "BoltzTraP2, band interpolation and Boltzmann transport, 3 runs (20 atoms): from 4 s (22 bands, 270 irreducible k-points) to 5 s (22 bands, 108 irreducible k-points) on 4 vCPUs (AMD EPYC), summing to 14 s.", "Together these used 3.0 vCPU-hours."]}}